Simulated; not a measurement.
{"formula": "TaPdSe5", "space_group": "Cmcm", "property": "plasma frequency and Fermi velocity", "method": {"name": "r²SCAN+rVV10", "program": "The DFT code and BoltzTraP2 26.3.1", "known_error": "In our tests on 28 metals, its plasma frequencies missed the measured ones by 13% in the median and were mostly too high, most of all in the magnets Fe and FeSn, at 1.7 and 2.6 times the measured."}, "notes": ["BoltzTraP2 interpolated the bands from 2134 irreducible k-points. The sums over the Fermi surface are at 300 K, without spin–orbit coupling. The plasma frequency is Drude's, unscreened. All electrons are taken to have one mean free path λ, which isn't calculated. Correlations that make electrons heavier are left out."], "structure": {"cell": {"a": 3.482, "b": 12.728, "c": 14.283}, "sites": [["Pd", "4a", 0, 0, 0], ["Ta", "4c", 0, 0.4939, 0.25], ["Se", "4c", 0, 0.8402, 0.25], ["Se", "8f", 0, 0.1021, 0.1493], ["Se", "8f", 0, 0.3915, 0.0826]], "relaxed_in": "r²SCAN+rVV10", "starting_structure": "a guess, made by putting other elements into a known structure and scaling its cell"}, "values": {"plasma_frequency_eV": 3.35, "rms_fermi_velocity_1e5_m_per_s": 6.91, "resistivity_times_mean_free_path_1e-16_ohm_m2": 31.7, "lowest_plasma_frequency_eV": 0.56, "highest_plasma_frequency_eV": 4.61, "resistivity_times_mean_free_path_along_best_axis_1e-16_ohm_m2": 18.1, "resistivity_times_mean_free_path_along_worst_axis_1e-16_ohm_m2": 639}, "ground_state": {"method": "r²SCAN+rVV10", "program": "dft", "energy_above_hull_meV_per_atom": 10, "magnetic_order": "none"}, "notes_on_the_results": {"notes": ["The plasma frequency is 4.61 eV along a, 3.49 along c and 0.56 along b, with a root mean square of 3.35. On their own k-mesh, these sums have 0.20 states per eV and atom at the Fermi level.", "The resistivity times λ is 18.1 × 10⁻¹⁶ Ω m² along a, 26.5 along c and 639 along b, with a harmonic mean of 31.7."]}, "run_times": {"this_property": ["r²SCAN+rVV10 single point with band energies, 10 runs (14 atoms, 160 k-points): from 12 s (bands at 68 k-points) to 2.6 min (bands at 320 k-points) on 16 vCPUs, summing to 9.9 min.", "BoltzTraP2, band interpolation and Boltzmann transport, 5 runs (14 atoms, 6 bands): from 5 s (68 irreducible k-points) to 41 s (2,134 irreducible k-points) on 4 vCPUs (AMD EPYC), summing to 65 s.", "Together these used 2.7 vCPU-hours."]}}